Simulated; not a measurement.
{"material": "P4/nmm BaZrN₂(001) on R-3m GaGeTe(0001)", "family": "junctions of semiconductors and insulators", "design": {"substrate": "GaGeTe", "film": "BaZrN2", "fit": 1}, "method": "One abrupt interface between two stoichiometric slabs in vacuum, at 0 K, with the film strained to the substrate. Indices are on the axes of each space group's standard setting. Each crystal was relaxed beforehand in r²SCAN+rVV10 in VASP. The learned potential PET-MAD ranked its faces and endings, and with D3 chose the arrangement, and but for magnetic metals and some other magnets set the film's thinning and inner displacements and each slab's far face, which DFT holds as they are. r²SCAN+rVV10 in our DFT code (PAW, 480 eV, dipole correction) relaxed up to 6 Å on each side of the interface, and the same atoms of each slab alone, for up to three pairs of endings. The values are those of the pair with the highest work of separation less the cost of its two cuts, which is the potential's less what the bare slabs gain in DFT. Band edges are those of the unstrained bulk crystals in HSE06, plus any spin–orbit shift from r²SCAN in VASP, lined up by the atoms' potentials in each slab's middle, and followed to the interface along any field there.", "check_against_measurements": {"summary": "The valence offsets were compared with published measurements on 103 pairs, whatever face was measured, and the conduction offsets on 40, many of them derived from measured gaps. They were 0.91 and 0.93 eV off (root mean square). Half of the valence offsets were within 0.38 eV, but 19 missed by over 1 eV, and the worst by 3.9 eV. Sorted afterwards, those with a face that is said to be made neutral by a partly filled plane, or with a warning of a field, did no better than predicting no change, and those with a gap of over 6 eV were about 1.2 eV off. The work and the dipole are unchecked. About a fifth of the library was added after this comparison: most of its magnets, ordered alloys and semimetals, every crystal of over 24 atoms, and those with Pr, Nd or a noble gas.", "properties": {"valence offset": {"bar": "missed, with a mean error in a change of 0.92 eV, against a bar of 0.35 and 1.76 for predicting no change", "least_change_taken_as_resolved": "0.95 eV"}, "conduction offset": {"bar": "missed, with a mean error in a change of 0.70 eV, against a bar of 0.35 and 1.42 for predicting no change", "least_change_taken_as_resolved": "0.95 eV"}}}, "known_limit": "Our DFT code often warns that a k-mesh, which is shifted off Γ, lacks the crystal's symmetry. For 107 bulk crystals with that warning, the HSE06 gaps were within 0.1 eV of VASP's. Its effect on the slabs is untested.", "warnings": ["Spin–orbit coupling may close or invert GaGeTe's gap, which these edges don't allow for, so they may be out by a few tenths of an eV.", "Nothing tests how far the two crystals would react in time, or whether this interface could be grown. Other faces, endings or oxygen contents can give very different values."], "caution": "Some of these results are doubtful; see the notes after them.", "substrate": {"formula": "GaGeTe", "space_group": "R-3m", "lattice_lengths_A": [4.054, 4.054, 35.182], "face": "(0001)", "cells_in_the_ending": 1, "outer_planes_before_relaxing": "Te, Ga at 1.3 Å", "on_the_relaxed_bare_face": "each element's outermost atom lies at a depth of 0.0 Å for Te, 1.3 Å for Ga and 3.7 Å for Ge", "hse06_gap_eV": 0.8, "r2scan_rvv10_gap_without_spin_orbit_coupling_eV": 0.51, "spin_orbit_coupling_included": true, "bare_ionisation_energy_eV": 4.62, "bare_electron_affinity_eV": 3.82}, "film": {"formula": "BaZrN2", "space_group": "P4/nmm", "lattice_lengths_A": [4.163, 4.163, 8.362], "face": "(001)", "cells_in_the_ending": 1, "outer_planes_before_relaxing": "BaN, Zr at 2.2 Å, N₂ at 2.9 Å", "on_the_relaxed_bare_face": "each element's outermost atom lies at a depth of 0.0 Å for Ba, 0.3 Å for N and 2.3 Å for Zr", "note": "The lattice lengths are the unstrained crystal's, and the bare levels the strained film's.", "hse06_gap_eV": 1.98, "r2scan_rvv10_gap_without_spin_orbit_coupling_eV": 1.43, "spin_orbit_coupling_included": true, "bare_ionisation_energy_eV": 2.65, "bare_electron_affinity_eV": 0.67}, "fit": "5 cells of BaZrN₂(001) on 6 of GaGeTe(0001), with [100] along [1-210], in 85.4 Å² and 192 atoms; the film is strained by +1.2% and −2.6% in the plane and +1.0% along its normal", "values": {"valence_offset_eV": 0.23, "conduction_offset_eV": 1.41, "work_of_separation_J_per_m2": 0.38, "shortest_distance_across_A": 3.63, "interface_dipole_eV": -1.75, "alignment": "staggered (type II), with the lower conduction edge in GaGeTe and the higher valence edge in BaZrN₂"}, "standard_errors": {"valence_offset_eV": 0.2, "conduction_offset_eV": 0.2, "interface_dipole_eV": 0.2}, "definitions": {"valence_offset_eV": "The film's valence edge less the substrate's.", "conduction_offset_eV": "The film's conduction edge less the substrate's.", "work_of_separation_J_per_m2": "The energy to part the interface into two relaxed slabs, with the film still strained.", "shortest_distance_across_A": "The shortest distance between an atom of the substrate and one of the film.", "interface_dipole_eV": "How far joining raises the film's levels against the substrate's, from where a common vacuum level puts them.", "standard_errors": "Rough allowances for tied endings, a field in a slab, charge in r²SCAN's bands or a semimetal's gap on the k-mesh. They aren't statistical, and leave out the method's own error."}, "search": ["the learned potential PET-MAD, with D3's dispersion, relaxed 32 placings, and has a work of separation of 0.62 J/m² for this one", "GaGeTe ends, before relaxing and in one cell of its face, in Te, Ga at 1.3 Å", "BaZrN₂ ends, before relaxing and in one cell of its face, in BaN, Zr at 2.2 Å, N₂ at 2.9 Å"], "other_endings": [], "bonding": "shortest distance across 3.63 Å (Ba–Te, the film's atom first); contacts within 1.17 times their covalent radii and 0.7 Å of both atoms' shortest: Ba–Te 9.4 per nm² at 3.63–4.13 Å", "structure": {"cell_A": [[4.054, 0.0, 0.0], [0.0, 21.064, 0.0], [0.0, 0.0, 60.48]], "symbols": "Te Ga Ge Ge Ga Te Te Ga Ge Ge Ga Te Te Ga Ge Ge Ga Te Te Ga Ge Ge Ga Te Te Ga Ge Ge Ga Te Te Ga Ge Ge Ga Te Te Ga Ge Ge Ga Te Te Ga Ge Ge Ga Te Te Ga Ge Ge Ga Te Te Ga Ge Ge Ga Te Te Ga Ge Ge Ga Te Te Ga Ge Ge Ga Te Ba N Zr N N Zr N Ba Ba N Zr N N Zr N Ba Ba N Zr N N Zr N Ba Ba N Zr N N Zr N Ba Ba N Zr N N Zr N Ba Ba N Zr N N Zr N Ba Ba N Zr N N Zr N Ba Ba N Zr N N Zr N Ba Ba N Zr N N Zr N Ba Ba N Zr N N Zr N Ba Ba N Zr N N Zr N Ba Ba N Zr N N Zr N Ba Ba N Zr N N Zr N Ba Ba N Zr N N Zr N Ba Ba N Zr N N Zr N Ba", "substrate_atoms": 72, "positions_from_the_learned_potential_A": [[0.01, 0.0, 7.02], [2.03, 1.17, 8.28], [2.03, 1.17, 10.7], [0.0, 2.34, 11.51], [4.05, 2.34, 13.94], [2.03, 3.51, 15.2], [0.0, 2.34, 18.76], [2.03, 3.51, 20.02], [2.03, 3.51, 22.45], [2.03, 1.18, 23.25], [2.03, 1.2, 25.68], [4.05, 2.35, 27.02], [2.03, 3.51, 7.02], [0.01, 4.68, 8.28], [0.0, 4.68, 10.7], [2.03, 5.85, 11.51], [2.03, 5.85, 13.94], [4.05, 7.02, 15.2], [2.03, 5.85, 18.76], [-0.0, 7.02, 20.02], [4.05, 7.02, 22.45], [4.05, 4.68, 23.25], [4.05, 4.68, 25.68], [2.02, 5.84, 26.99], [0.01, 7.02, 7.02], [2.03, 8.19, 8.28], [2.03, 8.19, 10.7], [0.0, 9.36, 11.51], [4.05, 9.36, 13.94], [2.03, 10.53, 15.2], [0.0, 9.36, 18.76], [2.03, 10.53, 20.02], [2.03, 10.53, 22.45], [2.03, 8.19, 23.25], [2.03, 8.2, 25.68], [4.05, 9.35, 27.02], [2.03, 10.53, 7.02], [0.01, 11.71, 8.28], [0.0, 11.7, 10.7], [2.03, 12.87, 11.51], [2.03, 12.87, 13.94], [4.05, 14.04, 15.2], [2.03, 12.87, 18.76], [-0.0, 14.04, 20.02], [4.05, 14.04, 22.45], [4.05, 11.7, 23.24], [4.05, 11.67, 25.66], [2.02, 12.88, 26.93], [0.01, 14.05, 7.02], [2.03, 15.22, 8.28], [2.03, 15.21, 10.7], [-0.0, 16.38, 11.51], [4.05, 16.38, 13.94], [2.03, 17.55, 15.2], [-0.0, 16.38, 18.76], [2.03, 17.55, 20.02], [2.03, 17.55, 22.45], [2.03, 15.22, 23.24], [2.02, 15.23, 25.67], [4.05, 16.4, 27.0], [2.03, 17.56, 7.02], [0.01, 18.73, 8.28], [0.0, 18.72, 10.7], [2.03, 19.89, 11.51], [2.03, 19.89, 13.94], [4.05, 21.06, 15.2], [2.03, 19.89, 18.76], [-0.0, 0.0, 20.02], [4.05, 21.06, 22.45], [0.0, 18.72, 23.24], [4.05, 18.72, 25.66], [2.02, 19.89, 26.92], [0.03, 5.84, 53.46], [2.05, 7.95, 53.09], [2.05, 7.95, 51.11], [0.03, 7.95, 50.27], [2.05, 5.84, 50.46], [0.02, 5.85, 49.63], [0.02, 5.85, 47.64], [2.05, 7.95, 47.44], [0.02, 5.85, 44.88], [2.05, 7.95, 44.68], [2.05, 7.95, 42.68], [0.02, 7.95, 41.86], [2.05, 5.85, 42.02], [0.02, 5.85, 41.19], [0.02, 5.85, 39.19], [2.05, 7.95, 38.99], [0.02, 5.85, 36.44], [2.05, 7.95, 36.24], [2.05, 7.94, 34.23], [0.02, 7.94, 33.46], [2.05, 5.84, 33.6], [0.02, 5.85, 32.74], [0.02, 5.84, 30.78], [2.06, 7.94, 30.22], [0.03, 1.63, 53.46], [2.05, 3.74, 53.09], [2.05, 3.74, 51.11], [0.03, 3.74, 50.27], [2.05, 1.63, 50.46], [0.02, 1.63, 49.63], [0.02, 1.63, 47.64], [2.05, 3.74, 47.44], [0.02, 1.63, 44.88], [2.05, 3.74, 44.68], [2.05, 3.74, 42.68], [0.02, 3.74, 41.86], [2.05, 1.63, 42.02], [0.02, 1.63, 41.19], [0.02, 1.63, 39.19], [2.05, 3.74, 38.99], [0.02, 1.63, 36.44], [2.05, 3.74, 36.24], [2.05, 3.75, 34.23], [0.02, 3.75, 33.46], [2.05, 1.64, 33.62], [0.03, 1.65, 32.77], [0.02, 1.64, 30.82], [2.07, 3.75, 30.23], [0.03, 18.48, 53.46], [2.05, 20.59, 53.09], [2.05, 20.59, 51.11], [0.03, 20.59, 50.27], [2.05, 18.48, 50.46], [0.02, 18.48, 49.63], [0.02, 18.48, 47.64], [2.05, 20.59, 47.44], [0.02, 18.48, 44.88], [2.05, 20.59, 44.68], [2.05, 20.59, 42.68], [0.02, 20.59, 41.86], [2.05, 18.48, 42.02], [0.02, 18.48, 41.19], [0.02, 18.48, 39.19], [2.05, 20.59, 38.99], [0.02, 18.48, 36.44], [2.05, 20.59, 36.24], [2.05, 20.59, 34.23], [0.02, 20.59, 33.43], [2.05, 18.48, 33.62], [0.02, 18.47, 32.76], [0.02, 18.47, 30.8], [2.09, 20.61, 30.4], [0.03, 14.27, 53.46], [2.05, 16.37, 53.09], [2.05, 16.38, 51.11], [0.03, 16.37, 50.27], [2.05, 14.27, 50.46], [0.02, 14.27, 49.63], [0.02, 14.27, 47.64], [2.05, 16.38, 47.44], [0.02, 14.27, 44.88], [2.05, 16.38, 44.68], [2.05, 16.38, 42.68], [0.02, 16.38, 41.86], [2.05, 14.27, 42.02], [0.02, 14.27, 41.19], [0.02, 14.27, 39.19], [2.05, 16.38, 38.99], [0.02, 14.27, 36.44], [2.05, 16.38, 36.24], [2.05, 16.38, 34.24], [0.03, 16.38, 33.46], [2.05, 14.27, 33.62], [0.02, 14.28, 32.76], [0.03, 14.28, 30.8], [2.01, 16.38, 30.24], [0.03, 10.05, 53.46], [2.05, 12.16, 53.09], [2.05, 12.16, 51.11], [0.03, 12.16, 50.27], [2.05, 10.06, 50.46], [0.02, 10.06, 49.63], [0.02, 10.06, 47.64], [2.05, 12.16, 47.44], [0.02, 10.06, 44.88], [2.05, 12.17, 44.68], [2.05, 12.17, 42.68], [0.02, 12.17, 41.86], [2.05, 10.06, 42.02], [0.02, 10.06, 41.19], [0.02, 10.06, 39.19], [2.05, 12.16, 38.99], [0.02, 10.06, 36.44], [2.05, 12.17, 36.24], [2.05, 12.17, 34.23], [0.02, 12.16, 33.43], [2.05, 10.05, 33.62], [0.02, 10.04, 32.77], [0.02, 10.05, 30.82], [2.07, 12.14, 30.39]], "relaxed_positions_A": [[0.01, 0.0, 7.02], [2.03, 1.17, 8.28], [2.03, 1.17, 10.7], [0.0, 2.34, 11.51], [4.05, 2.34, 13.94], [2.03, 3.51, 15.2], [0.0, 2.34, 18.76], [2.03, 3.51, 20.02], [2.03, 3.51, 22.45], [2.03, 1.18, 23.26], [2.03, 1.22, 25.7], [4.05, 2.38, 27.01], [2.03, 3.51, 7.02], [0.01, 4.68, 8.28], [0.0, 4.68, 10.7], [2.03, 5.85, 11.51], [2.03, 5.85, 13.94], [4.05, 7.02, 15.2], [2.03, 5.85, 18.76], [0.0, 7.02, 20.02], [4.05, 7.02, 22.45], [4.05, 4.68, 23.25], [4.05, 4.69, 25.68], [2.03, 5.85, 26.96], [0.01, 7.02, 7.02], [2.03, 8.19, 8.28], [2.03, 8.19, 10.7], [0.0, 9.36, 11.51], [4.05, 9.36, 13.94], [2.03, 10.53, 15.2], [0.0, 9.36, 18.76], [2.03, 10.53, 20.02], [2.03, 10.53, 22.45], [2.03, 8.19, 23.25], [2.03, 8.2, 25.68], [4.05, 9.35, 27.0], [2.03, 10.53, 7.02], [0.01, 11.71, 8.28], [0.0, 11.7, 10.7], [2.03, 12.87, 11.51], [2.03, 12.87, 13.94], [4.05, 14.04, 15.2], [2.03, 12.87, 18.76], [0.0, 14.04, 20.02], [4.05, 14.04, 22.45], [4.05, 11.7, 23.25], [4.05, 11.67, 25.68], [2.03, 12.88, 26.92], [0.01, 14.05, 7.02], [2.03, 15.22, 8.28], [2.03, 15.21, 10.7], [0.0, 16.38, 11.51], [4.05, 16.38, 13.94], [2.03, 17.55, 15.2], [0.0, 16.38, 18.76], [2.03, 17.55, 20.02], [2.03, 17.55, 22.45], [2.03, 15.22, 23.25], [2.03, 15.24, 25.69], [4.05, 16.41, 26.99], [2.03, 17.56, 7.02], [0.01, 18.73, 8.28], [0.0, 18.72, 10.7], [2.03, 19.89, 11.51], [2.03, 19.89, 13.94], [4.05, 21.06, 15.2], [2.03, 19.89, 18.76], [0.0, 0.0, 20.02], [4.05, 21.06, 22.45], [-0.0, 18.72, 23.25], [4.05, 18.72, 25.67], [2.02, 19.91, 26.91], [0.03, 5.84, 53.45], [2.05, 7.95, 53.09], [2.05, 7.95, 51.11], [0.03, 7.95, 50.27], [2.05, 5.84, 50.45], [0.03, 5.84, 49.62], [0.03, 5.85, 47.63], [2.05, 7.95, 47.43], [0.03, 5.85, 44.88], [2.05, 7.95, 44.68], [2.05, 7.95, 42.68], [0.03, 7.95, 41.85], [2.05, 5.85, 42.01], [0.03, 5.85, 41.18], [0.03, 5.85, 39.19], [2.05, 7.95, 38.99], [0.03, 5.85, 36.43], [2.05, 7.95, 36.23], [2.05, 7.95, 34.23], [0.03, 7.94, 33.43], [2.05, 5.85, 33.58], [0.03, 5.85, 32.73], [0.02, 5.85, 30.75], [2.06, 7.95, 30.33], [0.03, 1.63, 53.45], [2.05, 3.73, 53.09], [2.05, 3.74, 51.11], [0.03, 3.74, 50.27], [2.05, 1.63, 50.45], [0.03, 1.63, 49.62], [0.03, 1.63, 47.63], [2.05, 3.74, 47.43], [0.03, 1.63, 44.88], [2.05, 3.74, 44.68], [2.05, 3.74, 42.68], [0.03, 3.74, 41.85], [2.05, 1.63, 42.01], [0.03, 1.63, 41.18], [0.03, 1.63, 39.19], [2.05, 3.74, 38.99], [0.03, 1.63, 36.43], [2.05, 3.74, 36.23], [2.05, 3.75, 34.23], [0.02, 3.75, 33.43], [2.05, 1.64, 33.6], [0.03, 1.65, 32.76], [0.02, 1.64, 30.78], [2.06, 3.74, 30.34], [0.03, 18.48, 53.45], [2.05, 20.59, 53.09], [2.05, 20.59, 51.11], [0.03, 20.59, 50.27], [2.05, 18.48, 50.45], [0.03, 18.48, 49.62], [0.03, 18.48, 47.63], [2.05, 20.59, 47.43], [0.03, 18.48, 44.88], [2.05, 20.59, 44.68], [2.05, 20.59, 42.68], [0.03, 20.59, 41.85], [2.05, 18.48, 42.01], [0.03, 18.48, 41.18], [0.03, 18.48, 39.19], [2.05, 20.59, 38.99], [0.03, 18.48, 36.43], [2.05, 20.59, 36.23], [2.05, 20.59, 34.23], [0.02, 20.59, 33.41], [2.05, 18.49, 33.59], [0.02, 18.47, 32.75], [0.02, 18.47, 30.78], [2.07, 20.59, 30.48], [0.03, 14.27, 53.45], [2.05, 16.37, 53.09], [2.05, 16.38, 51.11], [0.03, 16.37, 50.27], [2.05, 14.27, 50.45], [0.03, 14.27, 49.62], [0.03, 14.27, 47.63], [2.05, 16.38, 47.43], [0.03, 14.27, 44.88], [2.05, 16.38, 44.68], [2.05, 16.38, 42.68], [0.03, 16.38, 41.85], [2.05, 14.27, 42.01], [0.03, 14.27, 41.18], [0.03, 14.27, 39.19], [2.05, 16.38, 38.99], [0.03, 14.27, 36.43], [2.05, 16.38, 36.23], [2.05, 16.38, 34.24], [0.03, 16.38, 33.44], [2.05, 14.27, 33.59], [0.02, 14.28, 32.75], [0.03, 14.28, 30.78], [2.03, 16.38, 30.35], [0.03, 10.05, 53.45], [2.05, 12.16, 53.09], [2.05, 12.16, 51.11], [0.03, 12.16, 50.27], [2.05, 10.06, 50.45], [0.03, 10.06, 49.62], [0.03, 10.06, 47.63], [2.05, 12.16, 47.43], [0.03, 10.06, 44.88], [2.05, 12.16, 44.68], [2.05, 12.16, 42.68], [0.03, 12.16, 41.85], [2.05, 10.06, 42.01], [0.03, 10.06, 41.18], [0.03, 10.06, 39.19], [2.05, 12.16, 38.99], [0.03, 10.06, 36.43], [2.05, 12.16, 36.23], [2.05, 12.16, 34.23], [0.02, 12.16, 33.41], [2.05, 10.06, 33.6], [0.03, 10.04, 32.75], [0.02, 10.05, 30.78], [2.06, 12.16, 30.48]], "largest_force_eV_per_A": 0.018}, "notes_on_the_results": {"warnings": ["In r²SCAN's narrower gaps the two crystals' bands overlap, so charge that passes between them may make the offsets too small."]}, "run_times": ["structure search with the learned potential PET-MAD and D3 (192 atoms): 168 s on 16 vCPUs (Intel Xeon).", "r²SCAN+rVV10 potentials and edges of a bulk crystal in our DFT code, 2 runs (6 to 8 atoms): 4 to 5 s each on 16 vCPUs (AMD EPYC).", "HSE06 band edges of a bulk crystal in our DFT code, 2 runs (6 to 8 atoms): 15 to 23 s each on 16 vCPUs (AMD EPYC).", "r²SCAN+rVV10 relaxation of a slab in our DFT code, 3 runs (72 to 192 atoms): 178 to 3,422 s each on 16 vCPUs (Intel Xeon).", "r²SCAN+rVV10 single point of a slab in our DFT code (192 atoms): 607 s on 60 vCPUs (Intel Xeon).", "r²SCAN+rVV10 single point of a slab in our DFT code, 2 runs (72 to 120 atoms): 151 to 187 s each on 16 vCPUs (Intel Xeon)."]}